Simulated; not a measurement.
{"property": "how strain changes a point defect's energies", "host": "polar Hf0.5Zr0.5O2 with its cations ordered", "formula": "HfZrO4", "defect": "La on a site of Hf paired with N on a site of O", "symbol": "La_Hf–N_O", "method": "Plane-wave PAW DFT, in a supercell of 144 sites with one k-point away from Γ, Gaussian smearing of 0.01 eV and no symmetry, at 0 K and without vibrations, dispersion or spin–orbit coupling. Each charge starts from its own lowest site, structure and spin, which a search of many sites, rebonded shapes and random moves had found in r²SCAN and HSE06, without strain and with an older build. HSE06 relaxed the atoms to 0.005 eV/Å without strain, and to 0.01 at each strain of the series. DD-r²SCAN and r²SCAN each moved the atoms again, without strain. Each method has its own lattice and elastic constants, and its cutoff's middle is 510 eV in HSE06, 570 eV in DD-r²SCAN and 570 eV in r²SCAN. DD-r²SCAN is a dielectric-dependent global hybrid on r²SCAN, whose 20.5% of exact exchange is the inverse of r²SCAN's optical permittivity. Each relaxed cell was searched for lower electronic states. A strained one starts from the unstrained structure and magnetic order, so another form may come lower under strain. Dipoles come from the stress less the perfect supercell's, averaged over the defect's own symmetry. Charged formation energies have Kumagai and Oba's correction, with r²SCAN's static permittivity and its slope in the strain. Their dipoles take the band edge's own slope, in place of the program's estimated offset.", "known_error": "Against measurements, and as a share of their mean size, HSE06 missed the volumes of 12 dopants in Si, Ge, GaAs and diamond by 20% on average, the pressure shifts of 16 levels in Si, Ge, GaAs and InP by 19%, and the traceless dipoles of 6 defects in Si and diamond by 26%, with every clear sign right. Most of those levels' shifts are largely the band's own. No other host was checked, and so no oxide or nitride.", "definitions": "Strain and stress are positive in tension. The conventional cell's a lies along x and its b in the plane of x and y, and tensors are listed as xx, yy, zz, yz, xz and xy. The elastic dipole is minus the formation energy's slope in the strain, with the atoms' chemical potentials fixed. The relaxation volume is that energy's slope in the pressure, where 1 Å³ is 6.24 meV/GPa. It's the crystal's change of volume at a fixed number of sites. An atom's listed neighbours are only its nearest, and may leave out bonds that are over about a tenth longer. A charged defect's values depend on where its electrons go, and have the Fermi level tied to the valence band's top unless they name the conduction band. Where a strain splits either edge, dipoles and slopes take its mean, while the series takes the highest valence state and the lowest conduction one. Under biaxial strain the crystal is a film on the named plane with a free face, and under uniaxial stress a bar along the named direction with free sides, both by linear elasticity. The values hold only for the printed form and its copies under the host's symmetry. Any form on an unlike site or along an unlike bond wasn't strained, though it can lie close in energy and have slopes of the other sign.", "notes": ["At the charge -2: In the search this pair lay above its separated parts at every Fermi level, so it isn't bound, and would last only while they can't move.", "By the search it can also take the charge +4, at which it wasn't strained."], "host_crystal": {"space_group": "Pc", "a_b_c_Å": {"HSE06": [5.256, 5.046, 5.072], "DD-r²SCAN": [5.242, 5.034, 5.059], "r²SCAN": [5.265, 5.051, 5.078]}, "β_in_HSE06_degrees": 90.2, "volume_per_atom_Å3": {"HSE06": 11.21, "DD-r²SCAN": 11.13, "r²SCAN": 11.25}, "bulk_modulus_GPa": {"HSE06": 215, "DD-r²SCAN": 227, "r²SCAN": 214}, "elastic_constants_in_HSE06_GPa": {"C11": 370, "C12": 141, "C13": 105, "C22": 415, "C23": 132, "C25": 3, "C33": 406, "C35": 3, "C44": 95, "C46": -2, "C55": 88, "C66": 130}, "band_gap_eV": {"HSE06": 5.63, "DD-r²SCAN": 6.36, "r²SCAN": 4.47}, "gap_under_pressure_meV_per_GPa": {"HSE06": 10.9, "DD-r²SCAN": 13.5, "r²SCAN": 13.0}, "dipole_to_add_per_unit_charge_for_the_conduction_band_in_HSE06_eV": [-0.3, 3.6, 4.3, 0.0, 0.6, 0.0]}, "states": [{"charge": 2, "net_spin_μB": 0, "structure_in_HSE06": {"point_group_within_0.1_Å": "1", "in_words": "One La has 6 O at 2.26 to 2.48 Å, 1 O at 2.73 Å and 1 N at 2.78 Å, and lies 0.29 Å from a site of Hf, which in the perfect crystal has 7 neighbours at a mean 2.15 Å. One N lies between the sites, with 2 O at 1.42 Å, 1 Hf at 2.12 Å and 1 Zr at 2.23 Å. A site of O, which in the perfect crystal has 4 neighbours at a mean 2.19 Å, is empty, with 1 La at 1.86 Å, 1 Zr at 2.49 Å, 1 Hf at 2.53 Å and 1 Zr at 2.65 Å from its middle. The host's other largest moves are O by 0.54 Å, Zr by 0.53 Å, Hf by 0.38 Å and O by 0.33 Å.", "nearest_atoms_Å": ["N -0.24 -1.34 0.15", "La 0.70 1.17 -0.59", "O -0.05 -2.17 -0.98", "O -1.07 -2.07 1.04", "Hf -2.09 -1.20 -0.89", "Zr 0.91 -1.42 2.06", "O -0.09 2.99 -1.68", "O 1.51 2.22 1.32", "O 2.63 2.26 -1.56", "O 1.97 -0.29 -2.06", "O 2.26 -0.24 0.64", "O -0.87 -0.03 -2.10", "Zr -2.13 1.34 1.93", "O -1.07 2.68 0.84"]}, "Bader_charges_and_volumes_in_HSE06": "La +2.21 e and 17.0 Å³; N -0.26 e and 8.4 Å³; the perfect host's Hf +2.78 e and 9.7 Å³; the perfect host's O -1.38 e and 11.9 Å³; the perfect host's Zr +2.74 e and 9.8 Å³", "elastic_dipole_eV": {"HSE06": [26.7, 22.8, 21.0, 0.9, 4.8, -4.5], "DD-r²SCAN": [27.9, 23.8, 20.9, 1.2, 5.5, -4.9], "r²SCAN": [26.9, 23.3, 20.2, 0.9, 5.0, -4.7]}, "relaxation_volume_Å3": {"HSE06": 17.5, "DD-r²SCAN": 17.0, "r²SCAN": 17.5}, "relaxation_volume_with_the_Fermi_level_at_the_conduction_band_Å3": {"HSE06": 21.0, "DD-r²SCAN": 21.4, "r²SCAN": 21.7}, "slopes_of_the_formation_energy": {"meV_per_%_of_biaxial_strain": {"(0 0 1)": {"HSE06": -372, "DD-r²SCAN": -391, "r²SCAN": -381}}, "meV_per_%_of_strain_under_uniaxial_stress": {"[1 0 0]": {"HSE06": -167, "DD-r²SCAN": -171, "r²SCAN": -165}}}}, {"charge": 0, "net_spin_μB": 0, "structure_in_HSE06": {"point_group_within_0.1_Å": "1", "in_words": "One La has 6 O at 2.26 to 2.43 Å, 1 N at 2.50 Å and 1 O at 2.79 Å, and lies 0.22 Å from a site of Hf, which in the perfect crystal has 7 neighbours at a mean 2.15 Å. One N has 1 O at 1.49 Å, 1 Zr at 2.13 Å and 1 Hf at 2.13 Å, and lies 0.68 Å from a site of O, which in the perfect crystal has 4 neighbours at a mean 2.19 Å. The host's other largest moves are O by 0.42 Å, O by 0.35 Å and Zr by 0.33 Å.", "nearest_atoms_Å": ["N -0.70 -0.80 0.64", "La 0.70 0.81 -0.64", "O -1.24 -2.12 1.09", "Zr 0.76 -1.64 1.94", "Hf -1.90 -1.55 -0.95", "O -0.10 2.67 -1.66", "O 1.46 1.84 1.34", "O -0.85 -0.27 -2.15", "O 2.63 1.91 -1.60", "O 2.22 -0.59 0.62", "O 1.99 -0.65 -2.10", "O -1.12 2.31 0.86"]}, "Bader_charges_and_volumes_in_HSE06": "La +2.19 e and 16.2 Å³; N -1.01 e and 10.8 Å³", "elastic_dipole_eV": {"HSE06": [17.6, 15.5, 25.0, 0.5, 6.4, -0.7], "DD-r²SCAN": [19.0, 16.3, 26.1, 0.7, 6.7, -1.0], "r²SCAN": [18.1, 15.6, 25.0, 0.7, 6.3, -1.0]}, "relaxation_volume_Å3": {"HSE06": 14.4, "DD-r²SCAN": 14.5, "r²SCAN": 14.7}, "slopes_of_the_formation_energy": {"meV_per_%_of_biaxial_strain": {"(0 0 1)": {"HSE06": -184, "DD-r²SCAN": -196, "r²SCAN": -187}}, "meV_per_%_of_strain_under_uniaxial_stress": {"[1 0 0]": {"HSE06": -91, "DD-r²SCAN": -97, "r²SCAN": -92}}}}, {"charge": -2, "net_spin_μB": 0, "structure_in_HSE06": {"point_group_within_0.1_Å": "1", "in_words": "One La has 6 O at 2.23 to 2.46 Å and 1 N at 2.40 Å, and lies on a site of Hf, which in the perfect crystal has 7 neighbours at a mean 2.15 Å. One N has 2 Zr at 2.03 to 2.11 Å, 1 Hf at 2.06 Å and 1 La at 2.40 Å, and lies 0.18 Å from a site of O, which in the perfect crystal has 4 neighbours at a mean 2.19 Å. The host's other largest moves are O by 0.34 Å.", "nearest_atoms_Å": ["N -0.79 -0.59 -0.68", "La 0.79 0.60 0.68", "Zr -2.04 0.49 -1.86", "Hf -1.75 -1.84 0.65", "Zr 0.52 -1.78 -1.84", "O -0.07 2.47 -0.18", "O -0.61 -0.61 2.07", "O 2.75 1.63 -0.18", "O 1.48 1.56 2.79", "O 2.08 -0.96 -0.67", "O 2.21 -0.90 2.03"]}, "Bader_charges_and_volumes_in_HSE06": "La +2.15 e and 16.0 Å³; N -1.72 e and 12.7 Å³", "elastic_dipole_eV": {"HSE06": [17.6, 29.8, 27.8, -2.9, 1.3, -1.0], "DD-r²SCAN": [19.4, 31.5, 29.4, -2.9, 1.3, -1.1], "r²SCAN": [18.2, 29.8, 28.2, -2.8, 1.2, -1.1]}, "relaxation_volume_Å3": {"HSE06": 18.2, "DD-r²SCAN": 18.7, "r²SCAN": 18.7}, "relaxation_volume_with_the_Fermi_level_at_the_conduction_band_Å3": {"HSE06": 14.8, "DD-r²SCAN": 14.3, "r²SCAN": 14.5}, "slopes_of_the_formation_energy": {"meV_per_%_of_biaxial_strain": {"(0 0 1)": {"HSE06": -312, "DD-r²SCAN": -333, "r²SCAN": -311}}, "meV_per_%_of_strain_under_uniaxial_stress": {"[1 0 0]": {"HSE06": -45, "DD-r²SCAN": -48, "r²SCAN": -44}}}}], "levels": [{"transition": "(+2/0)", "above_the_valence_band_eV": {"HSE06": 1.94, "DD-r²SCAN": 2.22, "r²SCAN": 1.1}, "growth_of_its_distance_from_the_valence_band_meV_per_GPa": {"HSE06": -10, "DD-r²SCAN": -8, "r²SCAN": -9}, "growth_of_its_distance_from_the_conduction_band_meV_per_GPa": {"HSE06": 21, "DD-r²SCAN": 21, "r²SCAN": 22}}, {"transition": "(0/-2)", "notes": ["These charges' lowest forms are different centres, on unlike sites, along unlike axes or with their parts exchanged. So this level and its shifts hold only if the defect can move from one to the other."], "above_the_valence_band_eV": {"HSE06": 2.33, "DD-r²SCAN": 2.66, "r²SCAN": 1.52}, "growth_of_its_distance_from_the_valence_band_meV_per_GPa": {"HSE06": 12, "DD-r²SCAN": 13, "r²SCAN": 12}, "growth_of_its_distance_from_the_conduction_band_meV_per_GPa": {"HSE06": -1, "DD-r²SCAN": 1, "r²SCAN": 1}}], "agreement_of_the_methods": "Each of the defect's volumes and slopes has 3 methods. Of the 14 that aren't close to zero, they agree on every sign, and their range is a median 5% of the largest size. They agree on the order of the charges' volumes.", "series_in_HSE06": {"hydrostatic_pressure": {"volume_change_%": [-1.5, 0.0, 1.5], "pressure_GPa": [3.38, 0.0, -3.06], "band_gap_eV": [5.668, 5.627, 5.598], "charge_+2": {"change_in_formation_energy_meV": [346, 0, -353], "the_same_at_the_conduction_band_meV": [429, 0, -411], "mean_distance_from_La_to_its_6_nearest_O_Å": [2.383, 2.393, 2.404], "mean_distance_from_N_to_its_2_nearest_O_Å": [1.416, 1.418, 1.419]}, "charge_0": {"change_in_formation_energy_meV": [295, 0, -285], "mean_distance_from_La_to_its_6_nearest_O_Å": [2.375, 2.386, 2.399], "mean_distance_from_N_to_its_1_nearest_O_Å": [1.49, 1.492, 1.494]}, "charge_-2": {"change_in_formation_energy_meV": [380, 0, -360], "mean_distance_from_La_to_its_6_nearest_O_Å": [2.363, 2.373, 2.384], "mean_distance_from_N_to_its_2_nearest_Zr_Å": [2.063, 2.072, 2.081]}, "(+2/0)_above_the_valence_band_eV": [1.919, 1.945, 1.979], "(0/-2)_between_different_centres_above_the_valence_band_eV": [2.374, 2.332, 2.295]}, "biaxial_strain_on_(0 0 1)": {"strain_%": [-2.0, -1.0, 0.0, 1.0, 2.0], "stress_GPa": [-10.21, -4.89, 0.0, 4.36, 8.01], "volume_change_per_unit_strain": 1.42, "band_gap_eV": [5.648, 5.638, 5.627, 5.625, 5.643], "rise_of_the_valence_top_beyond_its_mean_slope_meV": [0, -1, 0, -4, -19], "charge_+2": {"change_in_formation_energy_meV": [682, 355, 0, -382, -784], "the_same_at_the_conduction_band_meV": [725, 378, 0, -386, -752], "mean_distance_from_La_to_its_6_nearest_O_Å": [2.378, 2.385, 2.393, 2.402, 2.41], "mean_distance_from_N_to_its_2_nearest_O_Å": [1.409, 1.414, 1.418, 1.422, 1.425]}, "charge_0": {"change_in_formation_energy_meV": [359, 183, 0, -182, -350], "mean_distance_from_La_to_its_6_nearest_O_Å": [2.369, 2.377, 2.386, 2.397, 2.409], "mean_distance_from_N_to_its_1_nearest_O_Å": [1.483, 1.488, 1.492, 1.495, 1.495]}, "charge_-2": {"change_in_formation_energy_meV": [634, 320, 0, -306, -580], "mean_distance_from_La_to_its_6_nearest_O_Å": [2.356, 2.364, 2.373, 2.383, 2.392], "mean_distance_from_N_to_its_2_nearest_Zr_Å": [2.053, 2.063, 2.072, 2.082, 2.092]}, "(+2/0)_above_the_valence_band_eV": [1.783, 1.858, 1.945, 2.045, 2.162], "(0/-2)_between_different_centres_above_the_valence_band_eV": [2.469, 2.4, 2.332, 2.27, 2.217]}, "uniaxial_stress_along_[1 0 0]": {"strain_%": [-1.0, 0.0, 1.0], "stress_GPa": [-3.24, 0.0, 2.98], "volume_change_per_unit_strain": 0.55, "band_gap_eV": [5.607, 5.627, 5.648], "charge_+2": {"change_in_formation_energy_meV": [163, 0, -166], "the_same_at_the_conduction_band_meV": [123, 0, -123], "mean_distance_from_La_to_its_6_nearest_O_Å": [2.39, 2.393, 2.397], "mean_distance_from_N_to_its_2_nearest_O_Å": [1.417, 1.418, 1.419]}, "charge_0": {"change_in_formation_energy_meV": [92, 0, -87], "mean_distance_from_La_to_its_6_nearest_O_Å": [2.383, 2.386, 2.39], "mean_distance_from_N_to_its_1_nearest_O_Å": [1.491, 1.492, 1.494]}, "charge_-2": {"change_in_formation_energy_meV": [44, 0, -44], "mean_distance_from_La_to_its_6_nearest_O_Å": [2.371, 2.373, 2.375], "mean_distance_from_N_to_its_2_nearest_Zr_Å": [2.068, 2.072, 2.076]}, "(+2/0)_above_the_valence_band_eV": [1.91, 1.945, 1.984], "(0/-2)_between_different_centres_above_the_valence_band_eV": [2.308, 2.332, 2.353]}}, "run_times": ["HSE06 relaxation and search for lower states of the perfect supercell, in the DFT code (144 atoms): 38 s on one H100.", "HSE06 relaxation and search for lower states, in the DFT code, 3 runs (144 atoms): 41 to 54 s each on one H100.", "HSE06 relaxations and searches for lower states under strain of the perfect supercell, in the DFT code, 2 runs (144 atoms): 71 to 140 s each on one H200.", "HSE06 relaxations and searches for lower states under strain of the perfect supercell, in the DFT code (144 atoms): 72 s on one H100.", "HSE06 relaxations and searches for lower states under strain, in the DFT code, 3 runs (144 atoms): 271 to 300 s each on one H100.", "DD-r²SCAN relaxation and search for lower states of the perfect supercell, in the DFT code (144 atoms): 51 s on one H100.", "DD-r²SCAN relaxation and search for lower states, in the DFT code, 3 runs (144 atoms): 50 to 63 s each on one H100.", "r²SCAN relaxation and search for lower states of the perfect supercell, in the DFT code (144 atoms): 185 s on 8 vCPUs (AMD EPYC).", "r²SCAN relaxation and search for lower states, in the DFT code, 3 runs (144 atoms): 313 to 391 s each on 8 vCPUs (AMD EPYC 9755)."]}